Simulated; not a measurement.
{"formula": "SrNiRhAs2", "space_group": "P4/nmm", "property": "plasma frequency and Fermi velocity", "method": {"name": "r²SCAN", "program": "The DFT code and BoltzTraP2 26.3.1", "known_error": "In our tests on 28 metals, its plasma frequencies missed the measured ones by 13% in the median and were mostly too high, most of all in the magnets Fe and FeSn, at 1.7 and 2.6 times the measured."}, "notes": ["BoltzTraP2 interpolated the bands from 5244 irreducible k-points. The sums over the Fermi surface are at 300 K, without spin–orbit coupling. The plasma frequency is Drude's, unscreened. All electrons are taken to have one mean free path λ, which isn't calculated. Correlations that make electrons heavier are left out."], "values": {"plasma_frequency_eV": 3.61, "rms_fermi_velocity_1e5_m_per_s": 3.58, "resistivity_times_mean_free_path_1e-16_ohm_m2": 15.5, "lowest_plasma_frequency_eV": 2.54, "highest_plasma_frequency_eV": 4.04, "resistivity_times_mean_free_path_along_best_axis_1e-16_ohm_m2": 12.1, "resistivity_times_mean_free_path_along_worst_axis_1e-16_ohm_m2": 34.6}, "structure": {"origin_choice": 2, "cell": {"a": 4.241, "c": 9.844}, "sites": [["Sr", "2c", 0.25, 0.25, 0.2591], ["Ni", "2c", 0.25, 0.25, 0.6145], ["Rh", "2a", 0.75, 0.25, 0], ["As", "2b", 0.75, 0.25, 0.5], ["As", "2c", 0.25, 0.25, 0.8599]], "relaxed_in": "r²SCAN", "starting_structure": "a guess, made by putting other elements into another crystal's structure, and relaxing or resizing it with learned potentials"}, "ground_state": {"method": "r²SCAN", "program": "dft", "energy_above_hull_meV_per_atom": 6, "magnetic_order": "none"}, "notes_on_the_results": {"notes": ["The plasma frequency is 4.04 eV in the ab plane and 2.54 along c, with a root mean square of 3.61. On their own k-mesh, these sums have 0.69 states per eV and atom at the Fermi level.", "The resistivity times λ is 12.1 × 10⁻¹⁶ Ω m² in the ab plane and 34.6 along c, with a harmonic mean of 15.5."]}, "run_times": {"this_property": ["r²SCAN single point with band energies (10 atoms, 256 k-points, bands at 56 k-points): 21 s on 4 vCPUs (AMD EPYC).", "r²SCAN single point with band energies, 14 runs (10 atoms, 256 k-points): from 12 s (bands at 300 k-points) to 33 s (bands at 1,311 k-points) on 16 vCPUs (AMD EPYC), summing to 5.1 min.", "BoltzTraP2, band interpolation and Boltzmann transport, 5 runs (10 atoms, 7 bands): from 4 s (56 irreducible k-points) to 30 s (1,904 irreducible k-points) on 4 vCPUs (AMD EPYC), summing to 57 s.", "BoltzTraP2, band interpolation and Boltzmann transport (10 atoms, 7 bands, 5,244 irreducible k-points): 2.8 min on 32 vCPUs (AMD EPYC).", "Together these used 2.9 vCPU-hours."]}}